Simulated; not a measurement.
{"subject": "a clean grain boundary", "material": "C (diamond)", "boundary": "Σ3 (110) twist boundary", "method": "Plane-wave PAW DFT in our DFT code, at 0 K, without vibrations or spin–orbit coupling. The cell is a periodic bicrystal of 102 atoms, with two equivalent boundaries about 11 Å apart. r²SCAN relaxed its atoms (to 0.01 eV/Å, from a shaken start in place of the program's test for saddles) and its third vector, with the other two held at r²SCAN's bulk lattice. The boundary's energy is the bicrystal's excess over the perfect crystal, on the same k-points in the plane. The work of separation is the energy to part one boundary into two faces in the same repeat, so it has no plastic work and no larger reconstruction. The faces are as the cut leaves them, and may keep part of the boundary. r²SCAN relaxed the faces on a coarser mesh, and their energy is on the bicrystal's. The values in HSE06 and PBEsol are single points on r²SCAN's structures, scaled evenly to each method's own bulk volume. The bicrystal's mesh has 16 k-points (12 in HSE06), a Gaussian smearing of 0.01 eV is extrapolated to none, and the smooth cutoff's middle is 450 eV in r²SCAN, 390 eV in HSE06 and 450 eV in PBEsol. The search for lower electronic states was on for these energies.", "search": "Potentials only proposed the structures. 1,424 trials, many with annealing, varied the grains' slide and the boundary's number of atoms, in repeats of up to 2 coincidence cells. Most ran on Tersoff's and Kumagai's potentials for silicon, scaled to this lattice, and the learned potential PET-MAD ranked the best. The first two searches, which were independent, ended on the same energy. r²SCAN relaxed 4 candidates, and this is the lowest that ended soundly, or the simplest within 0.003 J/m² plus 0.7% of it. The cut is the weakest that the potential found among 108 flat and wavy ones.", "lab_check": "Our energies of semiconductors' boundaries have no lab check, as we found no usable measurement in Si or Ge.", "our_tests": "These are of samples from all our crystals. Of 62 boundaries searched again, about three times as long and from other seeds, 4 fell by 3 to 5% in energy and no other by over 1%. In 30, grains 1.7 times as thick changed the energy by 1.3% on average (at most 6.5%), and the excess volume by 0.03 Å (10% of its mean). Relaxing 13 again, with no symmetry and the program's own tolerances and test for saddles, left 12 within 0.5%, while one grain of the other transformed. On six, VASP's r²SCAN was within 3% of our DFT code's in the work of separation, and in the energy within 4%, or 0.003 J/m² for a twin of 0.02.", "doubts": ["Its work of separation is an upper bound, as a larger repeat or a further search may find a weaker cut."], "geometry": {"disorientation_deg": 60.0, "lower_grain's_directions": {"x": "[1-12]", "y": "[1-1-1]"}, "r²SCAN_lattice_constants_A": [3.56, 3.56, 3.56], "in_series": ["twist on (110), at 70.5° (the twist angle)"]}, "boundary_energy_J_m2": {"r²SCAN": 4.327, "HSE06": 4.382, "PBEsol": 4.129}, "work_of_separation_J_m2": {"r²SCAN": 6.31, "HSE06": 7.08, "PBEsol": 7.17}, "agreement": "The methods agree on the sign of the boundary's energy, and span 6% of r²SCAN's value. The methods agree on the sign of the work of separation, and span 14% of r²SCAN's value.", "r²SCAN_plain_faces": {"about": "r²SCAN relaxed the perfect crystal's slab, 14 Å thick or more and in its smallest repeat, at the flat cut on this plane that the potential found weakest. Where the grains' planes differ, it's the mean of their two slabs. The work to those faces is the work of that cleaving less the boundary's energy.", "work_of_cleaving_the_perfect_crystal_J_m2": 10.63, "work_of_separation_to_those_faces_J_m2": 6.3}, "r²SCAN_form": {"about": "A bond joins atoms within 1.93 Å. An atom is disturbed if its nearest shells, of twelve or more atoms, lie, as a root mean square, over a tenth of the shortest bond from their places in either grain. A hole's radius is the distance from its middle to the nearest nucleus. Counts are for one boundary.", "excess_volume_A3_per_A2": 0.1, "repeat_in_coincidence_cells": 1, "repeat's_area_A2": 26.9, "the_boundary's_plane_is": "no mirror or glide plane", "disturbed_atoms_per_nm2": 74.4, "net_bonds_missing_per_nm2": -7.4, "bonds_cut_in_separation_per_nm2": 29.8, "shortest_distances_A": {"bicrystal": {"C–C": 1.44}, "bulk": {"C–C": 1.54}}, "roomiest_hole's_radius_A": {"bicrystal": 1.76, "bulk": 1.54}}, "r²SCAN_sites": {"about": "The 6 most disturbed of the boundary's unlike sites, and then the bulk's.", "columns": ["element", "height_over_the_boundary_A", "in_each_repeat", "bonds", "shortest_bond_A", "mean_bond_A", "voronoi_volume_A3", "bader_charge_e"], "rows": [["C", 0.81, 4, 5, 1.44, 1.61, 5.5, 0.03], ["C", 0.65, 4, 4, 1.53, 1.57, 6.4, -0.08], ["C", 0.68, 4, 4, 1.53, 1.55, 5.9, 0.01], ["C", 1.9, 4, 4, 1.53, 1.55, 5.7, 0.01], ["C", 1.91, 4, 4, 1.53, 1.54, 5.7, 0.01], ["C", 2.0, 4, 4, 1.44, 1.51, 5.4, 0.01], ["C", "bulk", null, 4, 1.54, 1.54, 5.6, 0.0]]}, "band_edges_eV": {"about": "The bicrystal's levels are of its sampled k-points alone, which can miss their extremes by tenths of an eV, and a level within about 0.05 eV of an edge can't be told from it. The grains' edges are the perfect crystal's, aligned by the potentials at the atoms in their middles, and where the grains differ, the edge nearer to midgap is taken, and their offset alone narrows the cell's gap. A level beyond its edge, or a gap wider than the crystal's, comes from that sampling or the thin grains, and means only that no level was found in the gap there.", "r²SCAN": {"gap": 4.35, "the_perfect_crystal's_gap": 4.36, "highest_filled_level_over_the_valence_edge": -0.12, "lowest_empty_level_over_the_conduction_edge": -0.13}, "HSE06": {"gap": 5.56, "the_perfect_crystal's_gap": 5.36, "highest_filled_level_over_the_valence_edge": -0.12, "lowest_empty_level_over_the_conduction_edge": 0.07}, "PBEsol": {"gap": 4.06, "the_perfect_crystal's_gap": 4.03, "highest_filled_level_over_the_valence_edge": -0.11, "lowest_empty_level_over_the_conduction_edge": -0.09}}, "r²SCAN_other_forms": [{"repeat_in_coincidence_cells": 2, "boundary_energy_J_m2": 4.35, "excess_volume_A3_per_A2": 0.1}, {"repeat_in_coincidence_cells": 1, "boundary_energy_J_m2": 4.554, "excess_volume_A3_per_A2": -0.05}], "r²SCAN_structure": {"about": "The relaxed bicrystal, in Cartesian Å. One boundary lies at z = 10.75, and the other at about -1.", "cell": [[4.36, 0.0, 0.0], [0.0, 6.166, 0.0], [0.726, -2.055, 21.599]], "atoms": ["C 3.47 2.86 0.12", "C 2.34 5.36 0.12", "C 1.40 2.81 1.22", "C 0.05 5.41 1.22", "C 1.45 1.28 1.23", "C 4.36 0.78 1.23", "C 2.83 3.35 1.32", "C 2.98 4.87 1.32", "C 0.70 3.34 2.49", "C 0.76 4.88 2.50", "C 2.18 0.77 2.51", "C 3.63 1.28 2.51", "C 2.21 5.40 2.54", "C 3.61 2.82 2.54", "C 1.44 2.83 3.76", "C 1.45 1.29 3.76", "C 4.37 5.40 3.77", "C 4.36 0.77 3.77", "C 2.92 4.88 3.79", "C 2.90 3.34 3.79", "C 0.73 3.34 5.02", "C 2.17 0.77 5.02", "C 0.73 4.88 5.03", "C 3.63 1.28 5.03", "C 2.19 5.40 5.04", "C 3.63 2.83 5.04", "C 1.46 2.83 6.28", "C 1.44 1.28 6.28", "C 4.36 5.40 6.29", "C 4.35 0.77 6.30", "C 2.91 4.88 6.30", "C 2.92 3.34 6.30", "C 0.75 3.35 7.53", "C 2.15 0.77 7.53", "C 0.73 4.88 7.55", "C 2.18 5.39 7.55", "C 3.60 1.28 7.57", "C 3.66 2.83 7.57", "C 1.53 2.82 8.74", "C 1.38 1.29 8.74", "C 4.36 -0.78 8.83", "C 2.91 4.89 8.84", "C 4.31 0.76 8.84", "C 2.96 3.36 8.84", "C 0.89 3.31 9.94", "C 2.02 0.81 9.94", "C 0.76 4.83 10.07", "C 2.15 -0.71 10.07", "C 3.49 1.30 10.10", "C 3.78 2.81 10.10", "C 1.31 2.81 11.39", "C 1.60 1.30 11.39", "C 2.94 -0.71 11.43", "C 4.33 4.83 11.43", "C 3.07 0.81 11.55", "C 4.20 3.31 11.55", "C 0.78 0.76 12.65", "C 2.13 3.36 12.65", "C 2.18 4.89 12.66", "C 0.73 -0.78 12.66", "C 3.71 1.29 12.75", "C 3.56 2.82 12.75", "C 1.49 1.28 13.92", "C 1.42 2.83 13.92", "C 4.36 -1.28 13.94", "C 2.91 -0.77 13.94", "C 2.94 0.77 13.97", "C 4.33 3.35 13.97", "C 0.74 0.77 15.19", "C 2.16 3.34 15.19", "C 2.18 -1.29 15.20", "C 0.73 -0.77 15.20", "C 3.62 2.83 15.22", "C 3.65 1.28 15.22", "C 1.47 1.28 16.44", "C 1.44 2.83 16.44", "C 2.91 -0.77 16.46", "C 4.36 -1.29 16.46", "C 4.34 3.34 16.47", "C 2.92 0.77 16.47", "C 2.15 3.35 17.70", "C 0.76 0.77 17.70", "C 2.18 -1.28 17.72", "C 0.73 -0.77 17.72", "C 3.60 2.83 17.74", "C 3.67 1.28 17.74", "C 1.38 2.82 18.91", "C 1.53 1.29 18.91", "C 2.91 -0.78 19.00", "C 4.36 -1.28 19.00", "C 4.31 3.36 19.01", "C 2.96 0.76 19.01", "C 2.02 3.31 20.11", "C 0.89 0.81 20.11", "C 2.15 -1.34 20.24", "C 0.76 -0.71 20.24", "C 3.78 1.30 20.27", "C 3.49 2.81 20.27", "C 1.60 2.81 21.56", "C 1.31 1.30 21.56", "C 2.94 -1.34 21.59", "C 4.33 -0.71 21.60"]}, "notes_on_the_results": {"doubts": ["In r²SCAN, HSE06 and PBEsol the cleaved cell is spin-polarised."]}, "run_times": ["search for the boundary's low forms, on Tersoff's potential for silicon (in LAMMPS) and the learned potential PET-MAD: 1,113 s on 16 vCPUs (AMD EPYC).", "search for the boundary's low forms, on Kumagai's potential for silicon (in LAMMPS) and the learned potential PET-MAD: 1,130 s on 16 vCPUs (AMD EPYC).", "r²SCAN relaxation of the bulk, in our DFT code (2 atoms): 4 s on 16 vCPUs (AMD EPYC).", "r²SCAN relaxation of one form of the boundary, with single points of it and of the perfect crystal, in our DFT code, 4 runs (102 to 202 atoms): 28 to 159 s each on 16 vCPUs (AMD EPYC, Intel Xeon).", "r²SCAN single points of the bicrystal and the perfect crystal, in our DFT code, 2 runs (102 atoms): 78 to 82 s each on 16 vCPUs (Intel Xeon).", "search for the weakest cut, on the learned potential PET-MAD (102 atoms): 84 s on 16 vCPUs (AMD EPYC).", "r²SCAN relaxation and single point of the cleaved cell, in our DFT code (102 atoms): 1,053 s on 16 vCPUs (Intel Xeon).", "HSE06 relaxation of the bulk, in our DFT code (2 atoms): 16 s on 16 vCPUs (AMD EPYC).", "HSE06 single points of the bicrystal and the perfect crystal, in our DFT code (102 atoms): 23 s on one H100.", "HSE06 single point of the cleaved cell, in our DFT code (102 atoms): 49 s on one H100.", "PBEsol relaxation of the bulk, in our DFT code (2 atoms): 5 s on 16 vCPUs (AMD EPYC).", "PBEsol single points of the bicrystal and the perfect crystal, in our DFT code (102 atoms): 29 s on 16 vCPUs (AMD EPYC).", "PBEsol single point of the cleaved cell, in our DFT code (102 atoms): 764 s on 16 vCPUs (Intel Xeon).", "r²SCAN single points of the bicrystal and the perfect crystal, in our DFT code (202 atoms): 263 s on 32 vCPUs (Intel Xeon).", "search for the perfect crystal's weakest flat cut, on the learned potential PET-MAD (24 atoms): 31 s on 8 vCPUs (AMD EPYC).", "r²SCAN relaxation and single point of the cleaved cell, in our DFT code (24 atoms): 686 s on 8 vCPUs (Intel Xeon)."]}